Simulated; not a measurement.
{"formula": "Ac2AuP2O", "space_group": "C2/m", "property": "band gap", "method": {"name": "HSE06, without phonons or spin–orbit coupling, but for the values that name the coupling", "program": "dft", "known_error": "In our tests on 27 semiconductors to which it gave under 1 eV, HSE06 missed the measured gap by 0.2 eV on average."}, "notes": ["HSE06's band edges were sought on its k-mesh, at points where the ground state's bands lie at or near their edges, and where its own levels pointed to a narrower gap. So a place that symmetry doesn't fix is usually taken from those bands, and is only rough.", "The change that spin–orbit coupling makes to the gap is from HSE06 made self-consistent with it.", "Coordinates of k are in the reciprocal axes of the conventional cell.", "The remaining notes are on the crystal's structure and ground state.", "The ground state's two gaps alone don't show whether spin–orbit coupling has inverted the bands."], "structure": {"cell": {"a": 15.914, "b": 4.369, "c": 10.399, "beta": 129.97}, "sites": [["Ac", "4i", 0.1296, 0, 0.4501], ["Ac", "4i", 0.1732, 0, 0.1121], ["Au", "4i", 0.4118, 0, 0.2035], ["P", "4i", 0.1434, 0, 0.7674], ["P", "4i", 0.4577, 0, 0.8627], ["O", "4i", 0.2752, 0, 0.4218]], "relaxed_in": "r²SCAN", "starting_structure": "a guess, made by putting other elements into another crystal's structure, and relaxing or resizing it with learned potentials"}, "values": {"band_gap_eV": 0.36, "gap_type": "indirect", "valence_top_at": "Γ", "conduction_bottom_at": "near k = (0.23, 0.02, −0.4)", "least_direct_gap_eV": 0.51, "least_direct_gap_at": "near k = (0.19, 0, −0.29)", "band_gap_with_spin_orbit_eV": 0.4, "least_direct_gap_with_spin_orbit_eV": 0.54}, "ground_state": {"method": "r²SCAN", "program": "dft", "energy_above_hull_meV_per_atom": 0, "band_gap_eV": 0.11, "band_gap_with_spin_orbit_eV": 0.15, "magnetic_order": "none"}, "notes_on_the_results": {"notes": ["At their nearest, the two edges' k-points lie 0.26 Å⁻¹ apart."]}, "run_times": {"this_property": ["HSE06 single point with band energies, 6 runs (12 atoms): from 26 s (72 k-points, bands at 7 k-points) to 50 s (72 k-points, bands at 14 k-points) on 32 vCPUs, summing to 3.7 min.", "HSE06 single point with band energies, 3 runs (12 atoms, 24 k-points): from 31 s (bands at 9 k-points) to 43 s (bands at 10 k-points) on 16 vCPUs, summing to 1.8 min.", "HSE06+SOC single point with band energies, 3 runs (12 atoms, 45 k-points): from 21 min (bands at 3 k-points) to 1.7 h (bands at 11 k-points) on 32 vCPUs (AMD EPYC), summing to 3.7 h.", "Together these used 120 vCPU-hours."]}}